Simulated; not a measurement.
{"formula": "Sc3MgZn4", "space_group": "I4/mmm", "property": "Bader charges", "method": {"name": "r²SCAN, with Bader's analysis of the density", "program": "our DFT code", "known_error": "In our tests on over 100 crystals, our DFT code's and VASP's mean charges of an element differed by 0.01 e in the median, and by about 0.3 e at most, in perchlorates, where our DFT code's match a calculation with all the electrons."}, "notes": ["A Bader charge is not an oxidation state: in a salt it's usually smaller, and in an alloy it also counts how the atoms share the space.", "Our own script averages the atoms' charges, and gives any maximum of the density on a bond between two like atoms of a non-metal or metalloid to those atoms.", "Electrons between the atoms, as in an electride, count as an atom's unless the density has a maximum there."], "values": {"mean_charges_e": {"Sc": 1.43, "Mg": 1.53, "Zn": -1.46}, "mean_basin_volumes_Å3": {"Sc": 12.3, "Mg": 6.2, "Zn": 25.1}}, "structure": {"cell": {"a": 4.629, "c": 13.407}, "sites": [["Sc", "2a", 0, 0, 0], ["Sc", "4e", 0, 0, 0.2572], ["Mg", "2b", 0, 0, 0.5], ["Zn", "8g", 0, 0.5, 0.1213]], "relaxed_in": "r²SCAN", "starting_structure": "a guess, made by putting other elements into another crystal's structure, and relaxing or resizing it with learned potentials"}, "ground_state": {"method": "r²SCAN", "program": "our DFT code", "energy_above_hull_meV_per_atom": 0, "magnetic_order": "none"}, "run_times": {"this_property": ["Our DFT code, r²SCAN single point with Bader charges (8 atoms, 800 k-points): 21 s on 4 vCPUs (AMD EPYC)."]}}